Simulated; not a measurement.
{"series": "Adsorption of SiMe3Cl on monoclinic HfO₂(001), beyond DFT", "what_changes": "how the surface is ended", "about": "These values are gathered from the members' own records, and the series may have further members that aren't given here. A pair of members is compared in the methods that have both. The methods disagree on it if two put it in opposite orders, each by more than any stated margin, and it's otherwise too close to tell if one is within that margin. Signs are counted likewise. A percentage is null where the mean size is within the margin. Agreement between methods doesn't show that they're right.", "quantities": [{"quantity": "adsorption energy, in eV", "methods_and_checks": ["Plane-wave PAW DFT, with one adsorbate in a periodic slab's cell. A learned potential proposed the poses, r²SCAN+rVV10 relaxed the best, and the other functionals took its lowest structure, which they relaxed again on metals and left as it was elsewhere, so another form may be lower in them. Each value is for the lowest structure found in which the adsorbate stays whole, counted from the clean slab and the free adsorbate, and is negative for binding. A member that reacted in every start, or in effect in its lowest structure, is missing. Reactions weren't searched for and no barrier was calculated, so a member with no remark on a lower product may be only metastable too. Members can also differ in their cell, as each one's coverage shows, and unlike surfaces in their slab's thickness and in how fully they're ended. The methods beyond DFT are single points on r²SCAN+rVV10's structures. The RPA takes the whole slab and PBEsol's orbitals, and rSE adds renormalised single excitations. A CCSD(T)-corrected value is RPA+rSE's on the slab, or failing that r²SCAN+rVV10's, plus CCSD(T)'s difference from it on a capped cluster."], "members": [{"member": "bare monoclinic HfO₂(001)", "note": "0.9 per nm²; Cl bonded to the surface's Hf at 2.62 Å, with 1 Hf–O bond of the slab opened; counted from a metastable form of the clean slab; the search also met a lower product of a reaction, at -3.11 eV in r²SCAN+rVV10; in r²SCAN+rVV10 its class is unchecked against measurements; in RPA+rSE its class is unchecked against measurements", "RPA+rSE": -1.34, "RPA": -1.25, "r²SCAN+rVV10": -1.39, "rev-vdW-DF2": -1.12, "RPBE-D3": -0.99, "HSE06-D3": -1.56, "ωB97M-V": -1.38}, {"member": "fluorinated monoclinic HfO₂(001), with 7.6 bridging F per nm²", "note": "0.9 per nm²; Cl bonded to the surface's Hf at 2.81 Å; counted from a metastable form of the clean slab; the search also met a lower product of a reaction, at -1.47 eV in r²SCAN+rVV10; in r²SCAN+rVV10 its class is unchecked against measurements; in RPA+rSE its class is unchecked against measurements", "RPA+rSE": -0.81, "RPA": -0.66, "r²SCAN+rVV10": -0.83, "rev-vdW-DF2": -0.68, "RPBE-D3": -0.64, "HSE06-D3": -0.91, "ωB97M-V": -0.88}, {"member": "aminated monoclinic HfO₂(001), with 3.8 bridging NH₂ and 3.8 bridging OH per nm²", "note": "0.9 per nm²; Cl partly bonded to the surface's Hf at 3.42 Å; counted from a metastable form of the clean slab; the search also met a lower product of a reaction, at -1.07 eV in r²SCAN+rVV10; in r²SCAN+rVV10 its class is unchecked against measurements; in RPA+rSE its class is unchecked against measurements", "RPA+rSE": -0.49, "RPA": -0.36, "r²SCAN+rVV10": -0.54, "rev-vdW-DF2": -0.43, "RPBE-D3": -0.52, "HSE06-D3": -0.66, "ωB97M-V": -0.59}, {"member": "hydroxylated monoclinic HfO₂(001), with 7.6 bridging OH per nm²", "note": "0.9 per nm²; Cl partly bonded to the surface's Hf at 3.17 Å, hydrogen-bonded; the search also met a lower product of a reaction, at -1.40 eV in r²SCAN+rVV10; in r²SCAN+rVV10 its class is unchecked against measurements; in RPA+rSE its class is unchecked against measurements", "RPA+rSE": -0.63, "RPA": -0.47, "r²SCAN+rVV10": -0.66, "rev-vdW-DF2": -0.54, "RPBE-D3": -0.57, "HSE06-D3": -0.75, "ωB97M-V": -0.71}], "agreement": {"margin": 0.05, "all methods": {"on_each_member's_sign": {"agree": 4, "disagree": 0}, "on_each_pair's_order": {"agree": 5, "disagree": 0, "too_close_to_tell": 1}}, "RPA against RPA+rSE": {"on_each_member's_sign": {"agree": 4, "disagree": 0}, "on_each_pair's_order": {"agree": 6, "disagree": 0}, "mean_difference": 0.133, "mean_absolute_difference_as_percent_of_the_mean_size": 16.2, "mean_absolute_difference_in_changes_between_members_as_percent_of_their_mean_size": 8.4}, "r²SCAN+rVV10 against RPA+rSE": {"on_each_member's_sign": {"agree": 4, "disagree": 0}, "on_each_pair's_order": {"agree": 6, "disagree": 0}, "mean_difference": -0.0375, "mean_absolute_difference_as_percent_of_the_mean_size": 4.6, "mean_absolute_difference_in_changes_between_members_as_percent_of_their_mean_size": 4.0}, "rev-vdW-DF2 against RPA+rSE": {"on_each_member's_sign": {"agree": 4, "disagree": 0}, "on_each_pair's_order": {"agree": 6, "disagree": 0}, "mean_difference": 0.125, "mean_absolute_difference_as_percent_of_the_mean_size": 15.3, "mean_absolute_difference_in_changes_between_members_as_percent_of_their_mean_size": 19.0}, "RPBE-D3 against RPA+rSE": {"on_each_member's_sign": {"agree": 4, "disagree": 0}, "on_each_pair's_order": {"agree": 5, "disagree": 0, "too_close_to_tell": 1}, "mean_difference": 0.138, "mean_absolute_difference_as_percent_of_the_mean_size": 18.7, "mean_absolute_difference_in_changes_between_members_as_percent_of_their_mean_size": 45.8}, "HSE06-D3 against RPA+rSE": {"on_each_member's_sign": {"agree": 4, "disagree": 0}, "on_each_pair's_order": {"agree": 6, "disagree": 0}, "mean_difference": -0.152, "mean_absolute_difference_as_percent_of_the_mean_size": 18.7, "mean_absolute_difference_in_changes_between_members_as_percent_of_their_mean_size": 15.0}, "ωB97M-V against RPA+rSE": {"on_each_member's_sign": {"agree": 4, "disagree": 0}, "on_each_pair's_order": {"agree": 6, "disagree": 0}, "mean_difference": -0.0725, "mean_absolute_difference_as_percent_of_the_mean_size": 8.9, "mean_absolute_difference_in_changes_between_members_as_percent_of_their_mean_size": 7.0}}}]}